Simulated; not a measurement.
{"film": "amorphous In–Ga–Zn oxide (In:Ga:Zn = 2:1:2)", "defect": "two H in an oxygen vacancy", "series": "Pairs of H in oxygen vacancies in amorphous In–Ga–Zn oxide (In:Ga:Zn = 2:1:2), from site to site", "method": "Plane-wave PAW DFT in our DFT code, at the one k-point (¼, ¼, ¼) and at the film's own fixed lattice. r²SCAN found the structures, with the middle of a smooth cutoff at 330 eV in the searches and then at 540 eV. HSE06, DD-PBE0 and HISS are single points at those structures, at 510 eV. DD-PBE0 has 1/ε∞ = 0.265 of exact exchange, by the film's calculated ε∞, and HISS is a double range-separated hybrid. An even number of electrons was relaxed without spin, and then tested for a lower magnetic state in r²SCAN, but in the hybrids only at saddles with a narrow gap. \"HSE06, relaxed\" is no single point, but has each structure converged again in HSE06. At each charge DFT relaxed starting structures about the site, and for a full shell that stayed there a learned potential proposed more. The lowest form at the site was taken, which needn't be the lowest in the cell. Where hops were searched, it then settled, step by step, into any lower minimum that it reaches with its electrons kept, either over less than 0.2 eV or, if that minimum is no hop away, by a way no higher than its lowest hop. Values are for the settled form unless they say otherwise. At charge 0 only forms with both H on metals were searched, and others may lie lower. At +2, which was searched less widely, the pair is H₂, or one H on metal with a hydroxyl near it. A hop moves an O or H by over 1.5 Å to another site, or changes what an H is bonded to. It keeps any trapped electrons at every minimum and saddle on its way, and in r²SCAN has a barrier back of at least 0.15 eV. Its barrier is r²SCAN's highest saddle over the start, with no zero-point energy or correction for images. Where it has several, those within 0.1 eV of that one were tested too, and some lower ones, as where its prefactor is large. Its rate adds the waiting time over any of them that lengthens the wait by a quarter or more in some method. An untested one may still be the slowest. A rate is along that one way, and counts no time in any minimum but the start. A hop's end may fall further. A single hop may be undone, so these aren't the activation energies of diffusion. Climbing-image nudged elastic bands (NEBs) ran towards the likeliest neighbouring minima. A saddle was sought at each hump, and any that converged was relaxed down both sides, until saddles, or NEBs with no hump, joined the two ends, or a few rounds had run. The lowest hops found are given, with each sort of end in turn. Rates are from harmonic transition-state theory with quantum modes and no thermal expansion, times Skodje and Truhlar's tunnelling factor for a parabolic barrier. A prefactor is one saddle's rate divided by exp(−barrier/kT), so it includes the zero-point energy, which the barrier leaves out. Every method's rate has r²SCAN's prefactor, in which any other mode within 15 cm⁻¹ of zero counts as 15. The modes are the whole cell's, at the lower cutoff. Structures and charges are r²SCAN's. In, Ga and Zn count as bonded to O within 2.65, 2.35 and 2.5 Å, and to H within 2.45, 2.2 and 2.25. A bond to O is broken or made if it passes that by 0.15 Å on both sides. Coordinates are in Å from the O, the vacant site, the H or the middle of two H.", "film's_making": "The film is modelled by 7 cubic, periodic and stoichiometric cells of 161 atoms, with no surface and no hydrogen of their own. A learned potential cooled each from a melt, at 10 K/ps from 1,900 to 700 K, at no pressure. 1 more of this film's cells was dropped for beginning to crystallise. r²SCAN relaxed the cells to zero pressure, though a cube keeps a shear stress of about 1 GPa, and aged them: it put a vacancy (neutral, and +2) or a proton at each O, or a hydride beside each metal atom, relaxed, undid that and relaxed again, and kept any form that was over 0.04 eV lower with no O–O or metal–metal bond. A wider search can still find lower ones. A sputtered or ALD film isn't made so, and its structure may differ.", "known_errors": "At 34 sites r²SCAN's search was repeated with twice the effort and another seed. Of their 50 lowest barriers, 37 stayed within 0.05 eV. The rest moved by a median of 24%, and three several-fold, mostly as the defect began in another form. At the full cutoff and with opposite finite differences, 12 hops' r²SCAN prefactors moved by 0.08 of a decade (root mean square; 20%), but the harmonic approximation itself wasn't tested. Converged again in cells eight times as large, in r²SCAN at the lower cutoff, 61 barriers moved by 0.10 eV (root mean square; 12% of their mean), and most where the defect rearranges the film widely. Nine more had saddles whose filled level lay over r²SCAN's conduction edge or within 0.3 eV of it, and at least four of those ionised. Even with their electrons kept at the defect, the nine fell by 25% on average (17% in HSE06 at those structures), and two by over 75%. At the same structures, 31 r²SCAN barriers differed in VASP by 0.05 eV (root mean square; 6%). Against the RPA at the same structures, 36 barriers of defects with H were on average 12% lower in r²SCAN, and 7 to 8% in HSE06 and DD-PBE0, while HISS's scattered by 12%. For 24 of bare vacancies, the root mean square difference was 5% in HSE06 and DD-PBE0, 10% in r²SCAN and 14% in HISS.", "lab_check": "We found no measured barrier or rate that is known to be this defect's, so these values are unchecked. Models of films' anneals and transistors' drift that were built on like calculations have missed their tests against measurements.", "cell": {"atoms": "In28 Ga14 Zn28 O91", "side_Å": 12.72, "film's_density_g/cm³": 6.03}, "site": "cell 4, site 117 (In2Zn2), an O that was chosen at random, apart from its cell's others", "charges": [{"charge": "0", "start": {"vacant_O_site_in_the_perfect_film": {"its_metals_(and_how_many_O_each_has)": "Zn at 2.03 Å (4 O), Zn at 2.08 Å (4 O), In at 2.11 Å (5 O), In at 2.25 Å (6 O)", "Bader_charge_e": -1.28, "electron's_potential_energy_over_the_mean_at_O_eV": 0.07}, "hydrogen_is": "two H on metals", "hydrogen": [{"nearest_O_Å": 2.624, "its_metals": "In at 1.89 Å (5 O), In at 1.94 Å (4 O)", "other_H_Å": 2.655, "Bader_charge_e": -0.45}, {"nearest_O_Å": 2.585, "its_metals": "In at 1.93 Å (4 O), In at 2.05 Å (5 O)", "other_H_Å": 2.655, "Bader_charge_e": -0.45}]}, "search": "61 relaxations at neighbouring places, 21 NEBs and 21 saddles", "ionising": "It can give electrons to the conduction band, as it becomes one H on metal and a hydroxyl. In r²SCAN the lowest such way found has its top 1.27 eV over the start. That is only an upper bound, and has no rate, since the band lies well over its true edge at this k-point.", "hops": [{"hop": "H moves among the metals", "saddles_on_the_way": 2, "H_moves_Å": [2.55, 0.71], "film's_change": {"furthest_move": "Zn by 1.09 Å", "move_over_0.5_Å": "2 Zn and 1 O", "bonds_broken": "1 Ga–O and 2 Zn–O", "bonds_made": "2 Zn–O"}, "saddle": {"its_unstable_mode_moves_most": "H", "hydrogen": [{"nearest_O_Å": 2.67, "its_metals": "In at 1.86 Å (5 O)", "other_H_Å": 2.535, "Bader_charge_e": -0.45}, {"nearest_O_Å": 2.884, "its_metals": "In at 1.73 Å (4 O)", "other_H_Å": 2.535, "Bader_charge_e": -0.35}], "atoms_within_3.5_Å_of_the_moving_H_xyz": "H 0.00 0.00 0.00; In 0.33 1.75 -0.53; Zn 0.19 -1.81 1.60; H -1.02 -1.99 -1.19; O 1.95 -1.22 1.34; O -1.85 1.87 -0.82; O 2.34 1.49 0.10; O -0.60 2.42 1.44; In -0.75 -1.35 -2.78; Zn -2.46 1.76 1.00; Zn 2.56 0.61 1.80; In -0.29 1.32 3.13; O -0.34 -0.73 3.34", "imaginary_wavenumber_cm⁻¹": 142}, "end": {"hydrogen_is": "two H on metals", "hydrogen": [{"nearest_O_Å": 2.529, "its_metals": "Zn at 1.68 Å (3 O), In at 2.13 Å (4 O)", "other_H_Å": 2.919, "Bader_charge_e": -0.45}, {"nearest_O_Å": 2.987, "its_metals": "In at 1.73 Å (3 O)", "other_H_Å": 2.919, "Bader_charge_e": -0.34}]}, "end_over_the_start_eV": {"r²SCAN": -0.08, "HSE06": -0.08, "DD-PBE0": -0.08, "HISS": 0.0, "HSE06, relaxed": -0.08}, "barrier_eV": {"r²SCAN": 0.43, "HSE06": 0.5, "DD-PBE0": 0.51, "HISS": 0.65, "HSE06, relaxed": 0.5}, "barrier's_range_across_methods": {"eV": 0.22, "percent_of_their_mean": 43}, "zero-point_change_eV": -0.07, "rates": {"100 °C": {"prefactor_THz": 190.0, "log10_of_the_rate_per_second": {"r²SCAN": 8.5, "HSE06": 7.6, "DD-PBE0": 7.4, "HISS": 5.5, "HSE06, relaxed": 7.5}, "range_in_decades": 3.0, "H's_rate_over_D's": 1.2}, "250 °C": {"prefactor_THz": 160.0, "log10_of_the_rate_per_second": {"r²SCAN": 10.1, "HSE06": 9.4, "DD-PBE0": 9.3, "HISS": 7.9, "HSE06, relaxed": 9.4}, "range_in_decades": 2.1, "H's_rate_over_D's": 1.1}, "400 °C": {"prefactor_THz": 140.0, "log10_of_the_rate_per_second": {"r²SCAN": 11.0, "HSE06": 10.4, "DD-PBE0": 10.3, "HISS": 9.3, "HSE06, relaxed": 10.4}, "range_in_decades": 1.7, "H's_rate_over_D's": 1.1}}}, {"hop": "from two H on metals to one H on metal and a hydroxyl", "saddles_on_the_way": 2, "H_moves_Å": [2.24, 0.58], "film's_change": {"furthest_move": "O by 1.85 Å", "move_over_0.5_Å": "1 O and 1 Zn", "bonds_broken": "1 In–O, 1 Ga–O and 1 Zn–O", "bonds_made": "1 Ga–O and 1 Zn–O"}, "saddle": {"its_unstable_mode_moves_most": "H", "hydrogen": [{"nearest_O_Å": 1.353, "next_O_Å": 2.9, "between_those_O_Å": 3.36, "nearest_O's_metals": "Zn at 1.96 Å (4 O), Zn at 1.97 Å (4 O), In at 2.16 Å (5 O)", "its_metals": "In at 1.92 Å (4 O)", "other_H_Å": 3.175, "Bader_charge_e": 0.05}, {"nearest_O_Å": 2.662, "its_metals": "In at 1.82 Å (5 O)", "other_H_Å": 3.175, "Bader_charge_e": -0.44}], "atoms_within_3.5_Å_of_the_moving_H_xyz": "H 0.00 0.00 0.00; O -0.55 1.13 0.49; In 0.55 -1.00 -1.55; Zn -1.82 1.10 -1.02; In 1.41 2.04 0.54; O -1.51 -0.16 -2.47; Zn -1.43 1.72 2.14; H 0.02 -3.16 0.35; O -3.32 -0.09 -0.64; O 1.33 0.06 -3.15; O 2.73 -1.77 -1.17", "imaginary_wavenumber_cm⁻¹": 1168}, "end": {"hydrogen_is": "one H on metal and a hydroxyl", "hydrogen": [{"nearest_O_Å": 0.967, "next_O_Å": 2.61, "between_those_O_Å": 2.7, "nearest_O's_metals": "Zn at 1.95 Å (4 O), Zn at 2.02 Å (4 O), Ga at 2.12 Å (5 O)", "other_H_Å": 2.176, "Bader_charge_e": 0.58}, {"nearest_O_Å": 2.873, "its_metals": "In at 1.79 Å (4 O)", "other_H_Å": 2.176, "Bader_charge_e": -0.43}], "trapped_electrons": {"of_the_highest_filled_level": "In with 4 O has 32% (and gains 0.89 e)"}}, "end_over_the_start_eV": {"r²SCAN": -0.53, "HSE06": -0.56, "DD-PBE0": -0.53, "HISS": -0.38, "HSE06, relaxed": -0.57}, "barrier_eV": {"r²SCAN": 0.78, "HSE06": 0.79, "DD-PBE0": 0.82, "HISS": 0.97, "HSE06, relaxed": 0.8}, "barrier's_range_across_methods": {"eV": 0.19, "percent_of_their_mean": 23}, "zero-point_change_eV": -0.09, "rates": {"100 °C": {"prefactor_THz": 460.0, "log10_of_the_rate_per_second": {"HSE06": 4.0, "DD-PBE0": 3.6, "HISS": 1.5, "HSE06, relaxed": 3.9}, "range_in_decades": 2.5, "H's_rate_over_D's": 3.3}, "250 °C": {"prefactor_THz": 170.0, "log10_of_the_rate_per_second": {"HSE06": 6.6, "DD-PBE0": 6.4, "HISS": 4.8, "HSE06, relaxed": 6.5}, "range_in_decades": 1.8, "H's_rate_over_D's": 2.1}, "400 °C": {"prefactor_THz": 110.0, "log10_of_the_rate_per_second": {"HSE06": 8.2, "DD-PBE0": 8.0, "HISS": 6.8, "HSE06, relaxed": 8.1}, "range_in_decades": 1.4, "H's_rate_over_D's": 1.7}}, "notes": ["At the saddle, in r²SCAN, the highest filled level lies over the conduction edge or within 0.3 eV of it, so in a larger cell the band may take its electrons.", "At the end, in r²SCAN, the highest filled level lies over the conduction edge or within 0.3 eV of it, so in a larger cell the band may take its electrons."]}, {"hop": "H moves among the metals", "saddles_on_the_way": 4, "H_moves_Å": [2.45, 2.74], "film's_change": {"furthest_move": "O by 1.10 Å", "move_over_0.5_Å": "4 O, 2 In and 1 Zn", "bonds_broken": "3 In–O, 1 Ga–O and 3 Zn–O", "bonds_made": "4 In–O and 1 Zn–O"}, "saddle": {"its_unstable_mode_moves_most": "H", "hydrogen": [{"nearest_O_Å": 2.817, "its_metals": "In at 1.74 Å (4 O)", "other_H_Å": 2.667, "Bader_charge_e": -0.37}, {"nearest_O_Å": 2.235, "its_metals": "Zn at 1.56 Å (3 O)", "other_H_Å": 2.667, "Bader_charge_e": -0.36}], "atoms_within_3.5_Å_of_the_moving_H_xyz": "H 0.00 0.00 0.00; Zn -0.03 0.19 1.55; O -1.20 0.51 -1.82; Zn -2.39 -0.27 -0.38; O -0.47 -1.95 1.62; H 1.86 1.91 -0.01; Zn 0.43 -2.71 0.11; O -1.02 1.75 2.19; O 1.92 -2.35 -1.15; O 1.38 0.10 2.96; O 1.90 0.26 -2.66; Ga -1.98 2.55 0.84; In 3.13 -0.52 -1.15; In 1.92 2.17 -1.73; Ga -1.67 -0.86 -2.93", "imaginary_wavenumber_cm⁻¹": 295}, "end": {"hydrogen_is": "two H on metals", "hydrogen": [{"nearest_O_Å": 2.75, "its_metals": "In at 1.82 Å (4 O), In at 2.24 Å (5 O)", "other_H_Å": 2.883, "Bader_charge_e": -0.44}, {"nearest_O_Å": 2.485, "its_metals": "Zn at 1.60 Å (3 O), Zn at 1.74 Å (4 O)", "other_H_Å": 2.883, "Bader_charge_e": -0.39}]}, "end_over_the_start_eV": {"r²SCAN": 0.21, "HSE06": 0.35, "DD-PBE0": 0.37, "HISS": 0.45, "HSE06, relaxed": 0.37}, "barrier_eV": {"r²SCAN": 0.85, "HSE06": 0.95, "DD-PBE0": 0.97, "HISS": 1.14, "HSE06, relaxed": 0.95}, "barrier's_range_across_methods": {"eV": 0.29, "percent_of_their_mean": 30}, "zero-point_change_eV": -0.09, "rates": {"100 °C": {"prefactor_THz": 370.0, "log10_of_the_rate_per_second": {"r²SCAN": 3.1, "HSE06": 1.7, "DD-PBE0": 1.5, "HISS": -0.8, "HSE06, relaxed": 1.7}, "range_in_decades": 3.9, "H's_rate_over_D's": 1.2}, "250 °C": {"prefactor_THz": 300.0, "log10_of_the_rate_per_second": {"r²SCAN": 6.3, "HSE06": 5.3, "DD-PBE0": 5.1, "HISS": 3.5, "HSE06, relaxed": 5.3}, "range_in_decades": 2.8, "H's_rate_over_D's": 1.2}, "400 °C": {"prefactor_THz": 280.0, "log10_of_the_rate_per_second": {"r²SCAN": 8.1, "HSE06": 7.3, "DD-PBE0": 7.2, "HISS": 5.9, "HSE06, relaxed": 7.3}, "range_in_decades": 2.1, "H's_rate_over_D's": 1.2}}}]}], "note_on_the_runs": "A run of rough relaxations has up to four, with the time of all and the steps of the longest.", "run_times": ["rough r²SCAN relaxations of a search, in our DFT code, 16 runs (162 atoms): 307 to 725 s each on 8 vCPUs (AMD EPYC).", "rough r²SCAN bands, with their saddles and descents, in our DFT code, 21 runs (162 atoms): 122 to 2,470 s each on 8 vCPUs (AMD EPYC, Intel Xeon).", "r²SCAN saddle search and single point, in our DFT code, 4 runs (162 atoms): 251 to 349 s each on 8 vCPUs (AMD EPYC).", "single points in HSE06, DD-PBE0, HISS, with the search for lower states, in our DFT code, 6 runs (162 atoms): 42 to 103 s each on one H200.", "HSE06 saddle search and single point, in our DFT code, 3 runs (162 atoms): 25 to 34 s each on one H200.", "r²SCAN relaxation and single point, in our DFT code, 3 runs (162 atoms): 235 to 343 s each on 8 vCPUs (AMD EPYC, Intel Xeon).", "HSE06 relaxation and single point, in our DFT code, 3 runs (162 atoms): 24 to 27 s each on one H200.", "the whole cell's rough r²SCAN force constants, by finite differences, in our DFT code, 4 runs (162 atoms): 166 to 217 s each on one H200."]}